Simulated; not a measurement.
{"reaction": "ZrCl4 + Si2H6 → Zr(SiH3)Cl3 + SiH3Cl", "what": "Silylation in the gas: Cl on Zr changes places with SiH3 on the Si of Si2H6.", "about": "One reaction of two uncharged molecules in the gas. The first is a precursor for atomic layer or chemical vapour deposition, a fragment of one or the product of its earlier exchanges, and the other a co-reactant, etchant, by-product or radical that it may meet. Such reactions run where doses overlap, and are only analogues of those on a surface. The reaction was listed by rule, so the same pair may react faster in another way, and its molecules may never have been made. Each is taken as a monomer, though some, such as BH3 and many of Al's, dimerise. Formulas show which atoms are joined, and no multiple bonds.", "method": {"program": "PySCF 2.15.1, in Gaussian basis sets with density fitting. Elements beyond Kr have scalar-relativistic core potentials, and lighter ones no relativity.", "search": "The learned potential OrbMol-v2 searched each molecule's shapes, conformers and spins. It sought the path from random guesses with the bonds half made, and by drawing the free molecules together, and followed each saddle down on both sides. Isomers of one complex are taken to interconvert freely.", "structures": "The lowest few forms of each molecule and the lowest path's saddles were relaxed in ωB97X-D3(BJ), in def2-TZVP with def2-SVP on C and H. So were that path's intermediates, and the reactants' complex and the deepest one where the potential binds them by over 34 kJ/mol, in one whole spin. That functional also gave the harmonic vibrations (by finite differences), the dipoles, the Mayer bond orders and the Hirshfeld charges, whose free atoms are spherical, spin-restricted Hartree–Fock ones.", "energies": "Single points on those structures in def2-TZVPD, with no counterpoise correction. ωB97M-V is the main method, and each molecule has the spin that is lowest in it. Open shells are unrestricted, and so is a singlet saddle, pair's complex or molecule with a partly filled d shell, where ωB97X-D3(BJ) finds that lower. Those states were tested for stability only in that functional, from which the others start. The d⁰ molecules of Cr, Ru and Os were tested too, unless a doubt says otherwise, but are taken as open shells only where all four functionals prefer that by 8 kJ/mol or more, since exact exchange favours it. Other singlet molecules are restricted and untested. r²SCAN has no exact exchange, and usually puts barriers too low. Spin–orbit coupling is left out, but for the levels of free O, OH and halogen atoms, which are from separate first-order PBE0 runs in our DFT code.", "CCSD(T)": "On restricted Hartree–Fock orbitals with a frozen core, in def2-TZVPP, plus MP2's change on going to def2-QZVPP. It isn't extrapolated to a complete basis. Transition metals' outer s and p shells, and the d shells of Ga to Br and In to I, are correlated in these valence bases with no counterpoise correction, which overbinds their saddles and complexes (by up to 26 kJ/mol, or 39%, in a few tests in MP2).", "thermal_terms": "Ideal gases at 1 bar, of rigid rotors with unscaled harmonic vibrations, each in one conformer. The entropy of modes under about 100 cm⁻¹ is damped by Grimme's formula. All the methods share these terms.", "rates": "Transition-state theory from the free reactants over each saddle, with Eckart's tunnelling. That is in series with their meeting, as hard spheres 5 Å across, and with the products' parting, by detailed balance with such a meeting (or for a single product, with its falling apart at kT/h). They're forward rates, in the limit of high pressure, with any complex in a steady state. An error of 10 kJ/mol changes one eightfold at 300 °C. The shared entropies' error can be tenfold too, and isn't in the spread."}, "known_errors": ["Against measurements on small molecules, ωB97M-V missed three of our five marks. Its reaction enthalpies are off by 7 kJ/mol on average (8%) in 27 cases with no transition metal, which passed, and by 20 (24%) in 14 with one, which missed. Its 16 rates of abstraction are off threefold on average, which passed. Its 12 other rates are off twentyfold, and their changes between like cases by 106%, which missed. The worst are its only two of transition metals: Ti(NMe2)4 with NH3 is ten million times too slow, for no known reason, and Fe(CO)4 with H2, which changes spin, 20,000 times too fast. Its 20 activation energies are off by 7 kJ/mol (42%), which missed. In that order CCSD(T), which lacks that Ti case, is off by 6%, 16%, elevenfold, eightfold and 21%. Four more cases have no calculated rate. Nearly all the rates are of silanes and germanes, and none is of Mo, W, Ru, Rh or Ir, nor of an exchange between centres, a silylation, an addition to an oxo or a transfer of O.", "In 47 random cases with a rate, most of them small, a separate search from other random starts gave one over ten times higher in 1 (2%), by 300,000 times, and over ten times lower in 2.", "DFT refines only the potential's lowest saddle for a stage, unless that fails. "], "molecules": {"ZrCl4": {"spin": "singlet", "reacting_bonds": ["Zr–Cl 2.31 Å, order 1.12"], "charges_e": ["Zr +0.63"], "dipole_D": 0.01, "symmetry_number": 12}, "Si2H6": {"spin": "singlet", "reacting_bonds": ["Si–Si 2.33 Å, order 0.95"], "charges_e": ["Si +0.20"], "dipole_D": 0.0, "symmetry_number": 6}, "Zr(SiH3)Cl3": {"spin": "singlet", "reacting_bonds": ["Zr–Si 2.69 Å, order 0.97"], "charges_e": ["Zr +0.56"], "dipole_D": 0.44, "symmetry_number": 3}, "SiH3Cl": {"spin": "singlet", "reacting_bonds": ["Si–Cl 2.05 Å, order 1.13"], "charges_e": ["Si +0.34"], "dipole_D": 1.34, "symmetry_number": 3}}, "reaction_enthalpy_at_298_K_kJ_mol": {"ωB97M-V": 106.0, "PW6B95-D3(BJ)": 109.6, "PBE0-D3(BJ)": 111.7, "r²SCAN-D4": 117.1, "CCSD(T)": 111.3, "range": "11.1 kJ/mol, 10% of their mean size", "signs": "agree"}, "of_which_zero_point_kJ_mol": -0.1, "reaction_entropy_at_298_K_J_mol_K": 19.4, "ωB97M-V_reaction_free_energy_at_1_bar_kJ_mol": {"100 °C": 99.2, "200 °C": 98.1, "300 °C": 97.1, "400 °C": 96.1}, "paths": [{"whole_spin": "singlet", "tries": 192, "path": "The lowest found. A lower one may exist.", "stages": [{"saddle_between": "the reactants' complex and the products' complex, by descents in DFT", "imaginary_mode_cm-1": "199i", "enthalpy_over_the_free_reactants_at_298_K_kJ_mol": {"ωB97M-V": 145.3, "PW6B95-D3(BJ)": 128.1, "PBE0-D3(BJ)": 132.4, "r²SCAN-D4": 144.5, "CCSD(T)": 150.8, "range": "22.7 kJ/mol, 16% of their mean size", "signs": "agree"}, "of_which_zero_point_kJ_mol": 6.9, "entropy_at_298_K_J_mol_K": -165.6, "parting": ["Zr–Cl 2.62 Å, order 0.46", "Si–Si 2.63 Å, order 0.51"], "forming": ["Zr–Si 2.73 Å, order 0.57", "Si–Cl 2.20 Å, order 0.81"], "other_bonds_between_the_two": ["Zr–Si 2.83 Å, order 0.34", "Zr–H 2.24 Å, order 0.18"], "charge_on_the_first_reactants_atoms_e": -0.08, "structure_Å": "Zr 0.00 0.00 0.00; Cl 0.63 -1.12 -1.95; Cl -1.42 -1.35 1.27; Cl 1.97 0.00 1.28; Cl -0.79 2.23 1.12; Si 0.24 2.71 -0.76; H 1.28 1.62 -0.87; H -0.24 3.36 -2.01; H 1.02 3.79 -0.10; Si -1.65 1.21 -1.82; H -1.37 1.12 -3.27; H -2.22 -0.09 -1.32; H -2.67 2.25 -1.55"}]}], "rates": {"°C": [100, 200, 300, 400], "log10_rate_constant_cm3_per_molecule_and_s": {"ωB97M-V": [-35.4, -30.9, -28.0, -25.9], "PW6B95-D3(BJ)": [-33.0, -29.0, -26.4, -24.6], "PBE0-D3(BJ)": [-33.6, -29.5, -26.8, -24.9], "r²SCAN-D4": [-35.3, -30.9, -27.9, -25.8], "CCSD(T)": [-36.2, -31.5, -28.5, -26.3], "range": [3.2, 2.5, 2.1, 1.7]}, "ωB97M-V_log10_chance_per_collision": [-25.9, -21.5, -18.6, -16.5], "ωB97M-V_limited_at_300_°C_by": "a saddle", "ωB97M-V_tunnelling_factor_at_the_highest_saddle": [1.0, 1.0, 1.0, 1.0]}, "run_times": ["search over shapes, conformers and spins, with the learned potential OrbMol-v2, 4 runs (5 to 8 atoms): 12 to 16 s each on 4 vCPUs (AMD EPYC, Intel Xeon).", "ωB97X-D3(BJ) relaxations and vibrations, and single points in four functionals, in PySCF, 2 runs (5 to 8 atoms): 164 to 227 s each on 8 vCPUs (AMD EPYC).", "ωB97X-D3(BJ) relaxations and vibrations, and single points in four functionals, in PySCF, 2 runs (5 to 8 atoms): 37 to 60 s each on 4 vCPUs (AMD EPYC).", "search for a reaction's path, with the learned potential OrbMol-v2, 2 runs (13 atoms): 315 to 377 s each on 16 vCPUs (AMD EPYC).", "ωB97X-D3(BJ) saddle search and vibrations, and single points in four functionals, in PySCF (13 atoms): 4,743 s on 8 vCPUs (AMD EPYC).", "CCSD(T) in a triple-zeta basis, and MP2 in that and a quadruple-zeta one, in PySCF (13 atoms): 2,938 s on 16 vCPUs (AMD EPYC).", "CCSD(T) in a triple-zeta basis, and MP2 in that and a quadruple-zeta one, in PySCF, 2 runs (5 to 8 atoms): 273 to 724 s each on 8 vCPUs (AMD EPYC).", "CCSD(T) in a triple-zeta basis, and MP2 in that and a quadruple-zeta one, in PySCF, 2 runs (5 to 8 atoms): 24 to 59 s each on 4 vCPUs (AMD EPYC)."]}